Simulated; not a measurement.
{"material": "amorphous Si₆₁Y₂₄Ta₈Ti₇ oxide", "family": "silicate, aluminate and oxynitride glasses", "design": {"Al": 0, "Mg": 0, "Sr": 0, "La": 0, "Y": 24, "Sc": 0, "Ta": 8, "Ti": 7, "nitrogen": 0}, "nominal_atomic_percent": {"Si": 20.89, "Y": 8.22, "Ta": 2.74, "Ti": 2.4, "O": 65.75}, "method": "One small cell of this glass, which a learned potential quenched from the melt. r²SCAN in the DFT code relaxed the atoms without spin, in a cell whose volume the potential had set, and HSE06 was run on the result. A gap lies between a cell's highest filled and lowest empty levels at Γ, so tail and defect states count. The formation energy is from the elements' crystals and O₂ and N₂ molecules, with no correction. The quench is many orders of magnitude faster than any real melt's, and the glass has no hydrogen or pores, so a deposited film may be denser or lighter. This composition may crystallise or unmix when it is really melted.", "check_against_measurements": "None of these values has been checked against measurements.", "atoms_in_the_cell": {"O": 52, "Si": 17, "Ta": 2, "Ti": 2, "Y": 6}, "shows_crystalline_order": false, "formation_energy_ev_per_atom": -3.09, "r2scan_gap_ev": 2.901, "hse06_gap_ev": 4.254, "relaxation": {"converged": true, "steps": 8, "energy_change_ev": -0.161, "largest_force_left_ev_per_angstrom": 0.046}, "structure_from_the_learned_potential": {"cubic_cell_side_angstrom": 10.447, "positions_angstrom": {"O": [[1.096, 7.62, 1.126], [1.5, 1.555, 8.559], [2.808, 9.881, 7.881], [6.481, 1.09, 4.571], [8.32, 3.626, 5.141], [3.16, 3.326, 5.739], [4.984, 10.006, 6.338], [10.336, 7.434, 3.502], [5.563, 6.182, 9.303], [1.911, 2.708, 0.521], [6.261, 4.985, 2.156], [5.129, 0.919, 10.218], [0.308, 3.927, 9.268], [7.739, 0.115, 6.409], [9.68, 4.938, 6.966], [0.972, 6.418, 8.407], [0.415, 4.51, 1.769], [6.253, 7.571, 6.946], [5.026, 4.785, 7.129], [6.613, 8.841, 4.667], [7.01, 10.318, 1.357], [6.867, 2.655, 0.748], [0.607, 3.74, 5.074], [7.241, 1.693, 8.83], [3.04, 7.707, 9.607], [0.516, 1.877, 2.459], [8.096, 4.996, 0.183], [4.437, 9.198, 1.112], [9.93, 1.594, 10.215], [9.537, 2.177, 6.618], [4.608, 7.112, 4.905], [3.205, 6.991, 7.121], [0.135, 9.707, 8.4], [8.987, 6.809, 8.65], [2.431, 3.536, 3.151], [1.959, 10.142, 10.354], [8.196, 3.59, 2.604], [5.057, 2.155, 6.837], [2.056, 8.035, 5.043], [9.172, 1.047, 3.852], [9.009, 7.329, 1.135], [5.215, 3.483, 9.437], [6.231, 9.013, 9.669], [3.195, 5.114, 8.967], [2.089, 9.679, 2.559], [5.542, 3.862, 4.743], [2.005, 1.025, 4.732], [0.051, 9.596, 4.914], [10.23, 7.295, 6.187], [2.484, 5.572, 4.891], [9.953, 9.687, 2.093], [7.117, 6.277, 4.676]], "Si": [[3.122, 6.92, 5.464], [4.817, 4.883, 8.761], [5.729, 9.982, 0.467], [6.164, 7.44, 5.366], [4.768, 3.545, 6.153], [6.086, 2.174, 9.798], [2.146, 4.027, 4.657], [7.355, 4.116, 1.272], [10.178, 8.07, 1.977], [10.018, 6.421, 7.507], [9.758, 3.677, 6.014], [6.362, 10.194, 5.53], [2.564, 6.558, 8.6], [1.547, 10.326, 8.8], [1.327, 3.221, 1.969], [0.418, 8.042, 4.921], [0.796, 2.503, 9.764]], "Ta": [[7.027, 4.587, 3.909], [0.835, 0.268, 3.535]], "Ti": [[2.613, 8.86, 0.943], [8.17, 1.562, 5.168]], "Y": [[4.726, 8.582, 8.116], [7.383, 7.112, 9.997], [9.018, 0.742, 8.214], [8.715, 1.141, 1.628], [10.31, 5.641, 0.069], [3.271, 1.01, 6.464]]}}, "structure_relaxed_by_dft": {"cubic_cell_side_angstrom": 10.447, "positions_angstrom": {"O": [[1.066, 7.63, 1.145], [1.479, 1.557, 8.59], [2.852, 9.916, 7.912], [6.518, 1.058, 4.538], [8.315, 3.659, 5.112], [3.167, 3.291, 5.757], [5.024, 9.98, 6.328], [10.315, 7.458, 3.512], [5.554, 6.183, 9.297], [1.907, 2.688, 0.554], [6.294, 4.984, 2.162], [5.122, 0.915, 10.189], [0.31, 3.922, 9.309], [7.777, 0.098, 6.382], [9.638, 4.969, 6.971], [0.954, 6.414, 8.395], [0.412, 4.495, 1.781], [6.247, 7.561, 6.922], [5.032, 4.784, 7.107], [6.628, 8.829, 4.634], [6.999, 10.318, 1.346], [6.855, 2.649, 0.724], [0.603, 3.734, 5.119], [7.23, 1.688, 8.806], [3.012, 7.695, 9.592], [0.502, 1.871, 2.468], [8.11, 4.985, 0.199], [4.431, 9.186, 1.064], [9.903, 1.594, 10.234], [9.494, 2.214, 6.632], [4.602, 7.112, 4.874], [3.216, 7.003, 7.104], [0.161, 9.716, 8.406], [8.969, 6.851, 8.654], [2.417, 3.525, 3.172], [1.945, 10.146, 10.384], [8.178, 3.546, 2.606], [5.124, 2.146, 6.785], [2.045, 8.02, 5.029], [9.206, 1.071, 3.917], [8.978, 7.351, 1.158], [5.204, 3.481, 9.406], [6.256, 9.004, 9.672], [3.185, 5.109, 8.919], [2.112, 9.668, 2.587], [5.512, 3.861, 4.706], [2.072, 1.035, 4.699], [0.091, 9.635, 4.923], [10.189, 7.341, 6.19], [2.486, 5.546, 4.907], [9.958, 9.706, 2.112], [7.108, 6.277, 4.661]], "Si": [[3.117, 6.909, 5.454], [4.806, 4.891, 8.74], [5.72, 9.989, 0.451], [6.146, 7.45, 5.349], [4.771, 3.531, 6.143], [6.08, 2.167, 9.772], [2.14, 3.994, 4.686], [7.371, 4.084, 1.268], [10.149, 8.092, 1.987], [10.0, 6.456, 7.512], [9.722, 3.703, 6.029], [6.403, 10.18, 5.51], [2.551, 6.555, 8.563], [1.566, 10.333, 8.812], [1.321, 3.211, 1.985], [0.408, 8.069, 4.914], [0.788, 2.498, 9.802]], "Ta": [[7.003, 4.595, 3.908], [0.884, 0.28, 3.532]], "Ti": [[2.59, 8.862, 0.946], [8.169, 1.577, 5.175]], "Y": [[4.747, 8.558, 8.14], [7.377, 7.09, 10.039], [9.034, 0.76, 8.231], [8.708, 1.124, 1.662], [10.321, 5.643, 0.103], [3.333, 0.978, 6.441]]}}, "run_times": ["a learned potential's quench at 7 K/ps in LAMMPS, 4 melts to a run, 4 runs (400 atoms): 4,087 to 4,339 s each on 4 vCPUs (AMD EPYC).", "a learned potential's quench of 6 small cells in LAMMPS (79 atoms): 238 s on 4 vCPUs (AMD EPYC).", "r²SCAN relaxation, 6 runs (79 to 82 atoms): 67 to 115 s each on 16 vCPUs (AMD EPYC).", "r²SCAN single point, 6 runs (79 to 82 atoms): 7 to 21 s each on 16 vCPUs (AMD EPYC, Intel Xeon).", "HSE06 single point, 6 runs (79 to 82 atoms): 16 to 23 s each on 16 vCPUs (AMD EPYC, Intel Xeon)."]}